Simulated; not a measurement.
{"formula": "Sr2(AsO4)Br", "space_group": "Pbcm", "property": "orbital make-up of the electronic states", "method": {"name": "r²SCAN, with Löwdin's projections of the states", "program": "our DFT code", "known_error": "In our tests on 61 crystals, our DFT code and VASP agreed within 0.05 eV on a centre and 1 point on a share nine times in ten, but another choice of orbitals often changes a share by 10 to 60% of itself, and typically moves a centre by 0.1 eV, or by 0.3 for an early metal's d and 0.7 for a metal's p."}, "notes": ["Our DFT code projects the states on free atoms' orbitals, made orthogonal by Löwdin's method, and our own script averages over energy, so counts and shares are approximate.", "A shell's centre is the mean energy of the middle 80% of its filled states, over all its element's atoms, and its marks are the means around their 10% and 90% points. Its count includes its share of the bonds, so a formally empty shell has one too.", "What a shell has below the lowest energy that is counted, as in the 2s bands of N, O and F, is left out, so its count can be short.", "Energies are from the valence-band top, and states are counted down to −12 eV, or −17 for As 4s. A shell may have gaps between its marks, so its centre is a mean and needn't be a level. Weight in a distant band can pull a mark far out, and the centre too.", "The shares of the highest filled and the lowest empty state are means over any states that are degenerate with them. Those within 0.3 eV can differ, since a flatter band nearby can outweigh that state.", "The empty d shell of Sr is projected on for the shares, and not for the counts.", "The d shell of Sr is wide enough to take in part of the neighbours' states, so its weight in the filled states can be too high.", "These states are calculated without spin–orbit coupling, which would split Br 4p.", "The remaining notes are on the crystal's structure and ground state.", "The gap in r²SCAN is typically 20 to 30% too narrow, by our tests."], "caution": "Some of these results are doubtful; see the notes after them.", "structure": {"cell": {"a": 6.531, "b": 7.513, "c": 11.588}, "sites": [["Sr", "4c", 0.12, 0.25, 0], ["Sr", "4d", 0.3829, 0.53, 0.25], ["As", "4c", 0.6211, 0.25, 0], ["O", "8e", 0.2245, 0.5756, 0.0298], ["O", "8e", 0.4641, 0.2313, 0.6167], ["Br", "4d", 0.0598, 0.8726, 0.25]], "relaxed_in": "r²SCAN", "starting_structure": "a guess, made by putting other elements into another crystal's structure, and relaxing or resizing it with learned potentials"}, "values": {"filled_shells": {"As 4s": {"electrons_per_atom": 0.5, "centre_eV": -7.97, "lower_mark_eV": -8.7, "upper_mark_eV": -7.9}, "As 4p": {"electrons_per_atom": 1.2, "centre_eV": -4.54, "lower_mark_eV": -4.8, "upper_mark_eV": -3.8}, "O 2p": {"electrons_per_atom": 5.1, "centre_eV": -2.23, "lower_mark_eV": -5.1, "upper_mark_eV": -0.8}, "Br 4p": {"electrons_per_atom": 5.7, "centre_eV": -1.01, "lower_mark_eV": -2.1, "upper_mark_eV": -0.3}}, "shares_within_0.3_eV_of_the_valence_band_top_percent": {"Br 4p": 89, "O 2p": 8, "Sr 4d": 2, "the rest": 1}, "shares_within_0.3_eV_of_the_conduction_band_bottom_percent": {"As 4s": 15, "O 2p": 14, "Sr 4d": 3, "Br 4p": 1, "the rest": 67}, "shares_of_the_highest_filled_state_percent": {"Br 4p": 92, "O 2p": 6, "Sr 4d": 2, "the rest": 1}, "shares_of_the_lowest_empty_state_percent": {"As 4s": 13, "O 2p": 12, "Sr 4d": 3, "the rest": 71}}, "ground_state": {"method": "r²SCAN", "program": "our DFT code", "energy_above_hull_meV_per_atom": 0, "magnetic_order": "none"}, "notes_on_the_results": {"notes": ["The rest of the states lies in shells that aren't named, such as most elements' outer s, or in no orbital, as between the atoms. At the conduction-band bottom it is so large that the named shells are a poor description. Most metals' empty p shells aren't projected on, so their neighbours' counts and shares take in part of that weight."]}, "run_times": {"this_property": ["Our DFT code, r²SCAN single point with density of states, 2 runs (32 atoms, 48 k-points, 360-point k-mesh for the density of states): 70 to 83 s each on 16 vCPUs (Intel Xeon).", "Of these, the runs added for the analysis of the shells (methods run: r²SCAN) used 22 vCPU-minutes.", "Of these, the runs added for the analysis of the band edges (methods run: r²SCAN) used 19 vCPU-minutes.", "A calculation may also rest on runs that weren't added for it."]}}